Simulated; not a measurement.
{"material": "Im-3m W(100) on Cm B₄C(010)", "family": "metals on semiconductors and insulators", "design": {"substrate": "B4C", "film": "W", "fit": 1}, "method": "One abrupt interface between two stoichiometric slabs in vacuum, at 0 K, with the film strained to the substrate. Indices are on the axes of each space group's standard setting. Each crystal was relaxed beforehand in r²SCAN+rVV10 in VASP. The learned potential PET-MAD ranked its faces and endings, and with D3 chose the arrangement, and but for magnetic metals and some other magnets set the film's thinning and inner displacements and each slab's far face, which DFT holds as they are. r²SCAN+rVV10 in our DFT code (PAW, 480 eV, dipole correction) relaxed up to 6 Å on each side of the interface, and the same atoms of each slab alone, for up to three pairs of endings. The values are those of the pair with the highest work of separation less the cost of its two cuts, which is the potential's less what the bare slabs gain in DFT. Band edges are those of the unstrained bulk crystals in HSE06, plus any spin–orbit shift from r²SCAN in VASP, lined up by the atoms' potentials in each slab's middle, and followed to the interface along any field there.", "check_against_measurements": {"summary": "The barriers were compared with published measurements on 249 pairs, whatever face was measured and with a pair's two barriers related by its measured gap, and were 0.45 eV off for electrons and 0.53 for holes (root mean square), with the largest misses on wide gaps. Their differences between two substrates under one metal beat predicting none, though for electrons only narrowly without the gaps of over 5 eV, but those between two metals on one substrate didn't: they were 0.44 eV off against 0.38, though 70% of those measured at 0.2 eV or more had the right sign. The works were compared with those of 62 pairs, mostly from liquid drops on ceramics or glass and then raised by 28% (the median by which the solid metals' calculated surface energies exceed their liquids' measured surface tensions), and were 0.76 J/m² too high on average, most of all on nitrides, SiC and diamond, and their differences were worse than predicting none (1.04 against 0.54 J/m²). The dipole is unchecked. Where two metals' barriers were calculated to differ by 0.65 eV or more, the measured difference was typically a third of that, so a ranking of metals is the calculation's, and may not hold in real contacts. The 25 electron barriers that were calculated at 0.6 eV or less, with 1.5 eV or more for holes, were 0.5 eV too low on average. About a fifth of the library was added after this comparison: most of its magnets, ordered alloys and semimetals, every crystal of over 24 atoms, and those with Pr, Nd or a noble gas. Eleven electron barriers with those metals, seven of them Cr's, were then 0.77 eV off, or 0.43 without Cr on BN, which was 2.2 eV too low. Three more were stopped unfinished.", "properties": {"electron barrier": {"bar": "missed, with an error in a change of substrate of 0.63 eV, against a bar of 0.40 and 1.31 for predicting no change", "least_change_taken_as_resolved": "0.65 eV"}, "hole barrier": {"bar": "missed, with an error in a change of substrate of 0.80 eV, against a bar of 0.40 and 1.71 for predicting no change", "least_change_taken_as_resolved": "0.8 eV"}}, "failed": {"a barrier's change between two metals on one substrate": "an error of 0.44 eV, against a bar of 0.40 and 0.38 for predicting no change", "work of separation": "an error in a change of 1.04 J/m², against a bar of 0.45 and 0.54 for predicting no change"}}, "known_limit": "Against measurements of liquid metals on crystals with a gap, this method's works of separation did worse than predicting no change. They are those of ideal, clean faces, and can be many times the measured ones, above all on diamond, SiC and nitrides.", "warnings": ["B₄C is a small ordered cell, which stands for a crystal whose mixed atoms are usually disordered. Its gap and band edges may differ from a random one's by a few tenths of an eV.", "Real boron carbide's gap is much narrower than any ordered cell's.", "Nothing tests how far the two crystals would react in time, or whether this interface could be grown. Other faces, endings or oxygen contents can give very different values."], "caution": "Some of these results are doubtful; see the notes after them.", "substrate": {"formula": "B4C", "space_group": "Cm", "lattice_lengths_A": [8.747, 5.592, 5.041], "face": "(010)", "cells_in_the_ending": 1, "outer_planes_before_relaxing": "B₂, B₂ at 0.5 Å, B₄C₃ at 1.4 Å, B₂ at 2.3 Å", "on_the_relaxed_bare_face": "each element's outermost atom lies at a depth of 0.0 Å for B and 1.3 Å for C", "hse06_gap_eV": 3.78, "r2scan_rvv10_gap_without_spin_orbit_coupling_eV": 3.19, "spin_orbit_coupling_included": false, "bare_ionisation_energy_eV": 6.06, "bare_electron_affinity_eV": 2.27}, "film": {"formula": "W", "space_group": "Im-3m", "lattice_lengths_A": [3.159, 3.159, 3.159], "face": "(100)", "cells_in_the_ending": 1, "outer_planes_before_relaxing": "W, W at 1.6 Å", "note": "The lattice lengths are the unstrained crystal's, and the bare levels the strained film's.", "bare_work_function_eV": 4.5}, "fit": "8 cells of W(100) on 2 of B₄C(010), with [011] along [100], in 77.3 Å² and 244 atoms; the film is strained by +1.2% and −4.3% in the plane and +1.4% along its normal", "values": {"electron_barrier_eV": 2.37, "hole_barrier_eV": 1.41, "work_of_separation_J_per_m2": 5.94, "shortest_distance_across_A": 2.12, "interface_dipole_eV": -0.14}, "standard_errors": {}, "definitions": {"electron_barrier_eV": "The substrate's conduction edge less the Fermi level.", "hole_barrier_eV": "The Fermi level less the substrate's valence edge.", "work_of_separation_J_per_m2": "The energy to part the interface into two relaxed slabs, with the film still strained.", "shortest_distance_across_A": "The shortest distance between an atom of the substrate and one of the film.", "interface_dipole_eV": "How far joining raises the film's levels against the substrate's, from where a common vacuum level puts them."}, "search": ["the learned potential PET-MAD, with D3's dispersion, relaxed 32 placings of 2 pairs of endings, and has a work of separation of 6.10 J/m² for this one", "B₄C ends, before relaxing and in one cell of its face, in B₂, B₂ at 0.5 Å, B₄C₃ at 1.4 Å, B₂ at 2.3 Å"], "other_endings": ["in the same DFT with B₄C ending in B, B₂ at 0.5 Å, B at 1.0 Å, B₄C₃ at 1.9 Å (the cut goes through a plane of B₂, and leaves it partly filled, with B), which ranks 0.72 J/m² behind: electron barrier 2.18 eV, hole barrier 1.60 eV, dipole −0.02 eV and work of separation 4.87 J/m², with a bare ionisation energy of 6.12 eV for B₄C and W–B nearest across (its joined cell's furthest atom, of B, moved 1.81 Å; less sure, for states deep in a bare slab's gap and a rearranged joined cell)"], "bonding": "shortest distance across 2.12 Å (W–B, the film's atom first); contacts within 1.17 times their covalent radii and 0.7 Å of both atoms' shortest: W–B 49.2 per nm² at 2.12–2.86 Å, W–C 6.5 per nm² at 2.22–2.66 Å", "structure": {"cell_A": [[-4.211, 7.666, 0.0], [-5.872, -7.666, 0.0], [0.0, 0.0, 43.2]], "symbols": "B B B B B B B B C C C B B B B B B B B B B B B C C C B B B B B B B B B B B B C C C B B B B B B B B B B B B C C C B B B B B B B B B B B B C C C B B B B B B B B B B B B C C C B B B B B B B B B B B B C C C B B B B B B B B B B B B C C C B B B B B B B B B B B B C C C B B B B B B B B B B B B C C C B B B B B B B B B B B B C C C B B B B B B B B B B B B C C C B B B B W W W W W W W W W W W W W W W W W W W W W W W W W W W W W W W W W W W W W W W W W W W W W W W W W W W W W W W W W W W W W W W W", "substrate_atoms": 180, "positions_from_the_learned_potential_A": [[-7.91, -2.79, 7.27], [-6.5, -1.96, 7.27], [-6.5, -3.5, 7.8], [-7.9, -1.26, 7.81], [-2.15, 3.76, 8.58], [-5.41, -2.39, 8.59], [-6.35, -0.84, 8.56], [-1.74, 1.48, 8.33], [-2.98, 5.3, 8.61], [-0.73, 0.56, 8.69], [-2.77, 2.39, 8.68], [-7.94, -1.08, 9.52], [-6.45, -3.66, 9.52], [-5.83, -6.65, 9.94], [-3.51, 1.91, 9.95], [-6.44, -1.91, 10.01], [-7.95, -2.82, 10.03], [-3.52, 0.2, 10.49], [-5.84, -4.94, 10.5], [-5.05, 0.01, 11.38], [-2.5, 1.41, 11.39], [-3.47, 2.93, 11.38], [-3.87, 5.32, 11.43], [-0.86, 1.5, 11.39], [-2.79, 4.38, 11.39], [-5.77, -1.41, 11.38], [-5.84, -4.93, 12.28], [-3.51, 0.19, 12.29], [-7.94, -2.82, 12.74], [-6.44, -1.91, 12.76], [-3.51, 1.92, 12.81], [-5.83, -6.65, 12.82], [-6.45, -3.64, 13.27], [-7.95, -1.1, 13.28], [-2.11, 3.83, 14.18], [-5.44, -2.41, 14.18], [-6.41, -0.89, 14.18], [-1.78, 1.49, 14.18], [-2.96, 5.34, 14.18], [-0.69, 0.56, 14.18], [-2.85, 2.44, 14.18], [-7.95, -1.1, 15.08], [-6.45, -3.64, 15.09], [-5.83, -6.65, 15.54], [-3.51, 1.92, 15.55], [-6.44, -1.91, 15.6], [-7.94, -2.82, 15.62], [-3.51, 0.19, 16.07], [-5.84, -4.93, 16.08], [-5.04, -0.0, 16.98], [-2.51, 1.42, 16.98], [-3.47, 2.94, 16.98], [-3.89, 5.32, 16.98], [-0.86, 1.51, 16.98], [-2.8, 4.39, 16.98], [-5.78, -1.4, 16.98], [-5.84, -4.93, 17.88], [-3.51, 0.19, 17.88], [-7.94, -2.82, 18.34], [-6.44, -1.91, 18.35], [-3.51, 1.92, 18.4], [-5.83, -6.65, 18.41], [-6.45, -3.64, 18.86], [-7.95, -1.1, 18.87], [-7.98, -3.81, 19.8], [-5.44, -2.41, 19.82], [-6.4, -0.92, 19.81], [-1.79, 1.49, 19.73], [-2.96, 5.33, 19.79], [-0.71, 0.56, 19.76], [-2.84, 2.45, 19.79], [-7.94, -1.14, 20.67], [-6.45, -3.61, 20.68], [-5.89, -6.6, 21.13], [-3.55, 1.95, 21.14], [-6.39, -1.95, 21.34], [-7.94, -2.81, 21.29], [-3.51, 0.19, 21.52], [-5.83, -4.89, 21.56], [-4.99, -0.08, 22.53], [-2.54, 1.54, 22.64], [-3.65, 3.04, 22.53], [-4.0, 5.48, 23.0], [-6.78, -5.99, 22.49], [-2.99, 4.47, 22.55], [-5.54, -1.56, 22.75], [-5.97, -4.67, 23.22], [-3.33, -0.26, 23.13], [-2.77, 0.77, 24.31], [-9.66, -0.1, 24.33], [-2.87, -2.79, 7.27], [-5.67, 5.7, 7.27], [-5.67, 4.17, 7.8], [-2.86, -1.26, 7.81], [-7.19, 3.76, 8.58], [-4.58, 5.27, 8.59], [-1.31, -0.84, 8.56], [-6.78, 1.48, 8.33], [-3.81, -2.36, 8.61], [-5.77, 0.56, 8.69], [-7.81, 2.39, 8.68], [-2.9, -1.08, 9.52], [-5.62, 4.01, 9.52], [-5.0, 1.02, 9.94], [-8.55, 1.91, 9.95], [-5.61, 5.76, 10.01], [-2.91, -2.82, 10.03], [-8.56, 0.2, 10.49], [-5.0, 2.72, 10.5], [-5.88, -7.66, 11.38], [-7.54, 1.41, 11.39], [-4.3, -4.74, 11.38], [-4.7, -2.35, 11.43], [-5.9, 1.5, 11.39], [-3.62, -3.28, 11.39], [-4.94, 6.26, 11.38], [-5.01, 2.73, 12.28], [-8.55, 0.19, 12.29], [-2.9, -2.82, 12.74], [-5.61, 5.76, 12.76], [-8.55, 1.92, 12.81], [-5.0, 1.02, 12.82], [-5.62, 4.02, 13.27], [-2.91, -1.1, 13.28], [-7.15, 3.83, 14.18], [-4.61, 5.25, 14.18], [-1.37, -0.89, 14.18], [-6.82, 1.49, 14.18], [-3.79, -2.33, 14.18], [-5.73, 0.56, 14.18], [-7.89, 2.44, 14.18], [-2.91, -1.1, 15.08], [-5.62, 4.02, 15.09], [-5.0, 1.02, 15.54], [-8.55, 1.92, 15.55], [-5.61, 5.76, 15.6], [-2.9, -2.82, 15.62], [-8.55, 0.19, 16.07], [-5.01, 2.73, 16.08], [-4.21, 7.66, 16.98], [-7.55, 1.42, 16.98], [-4.3, -4.73, 16.98], [-4.72, -2.35, 16.98], [-5.9, 1.51, 16.98], [-3.63, -3.28, 16.98], [-4.95, 6.27, 16.98], [-5.01, 2.73, 17.88], [-8.55, 0.19, 17.88], [-2.9, -2.82, 18.34], [-5.61, 5.76, 18.35], [-8.55, 1.92, 18.4], [-5.0, 1.02, 18.41], [-5.62, 4.02, 18.86], [-2.91, -1.1, 18.87], [-2.95, -3.83, 19.75], [-4.6, 5.26, 19.77], [-1.36, -0.9, 19.75], [-6.81, 1.46, 19.73], [-3.8, -2.35, 19.77], [-5.73, 0.53, 19.74], [-7.87, 2.42, 19.79], [-2.91, -1.12, 20.6], [-5.63, 4.04, 20.6], [-5.0, 0.96, 21.08], [-8.55, 1.9, 21.15], [-5.64, 5.77, 21.15], [-2.88, -2.82, 21.17], [-8.64, 0.15, 21.55], [-5.08, 2.72, 21.49], [-0.15, 0.04, 22.63], [-7.56, 1.24, 22.49], [-4.24, -4.68, 22.61], [-4.08, -2.09, 23.3], [-5.96, 1.46, 22.38], [-3.39, -3.34, 22.54], [-5.12, 6.32, 22.48], [-5.3, 2.88, 23.15], [-8.45, -0.13, 23.19], [-4.72, -4.92, 24.31], [-5.81, 1.61, 24.07], [-6.74, -1.1, 35.93], [-7.8, 0.82, 34.49], [-6.75, -1.1, 32.83], [-7.8, 0.82, 31.26], [-6.75, -1.1, 29.66], [-7.8, 0.82, 28.09], [-6.77, -1.09, 26.5], [-4.78, -0.24, 24.81], [-9.79, -0.14, 35.93], [-6.64, -5.89, 34.49], [-9.8, -0.14, 32.83], [-6.64, -5.89, 31.26], [-9.8, -0.15, 29.66], [-6.65, -5.89, 28.09], [-9.83, -0.15, 26.54], [-7.78, 0.88, 24.95], [-4.64, -4.93, 35.93], [-5.69, -3.02, 34.49], [-4.64, -4.93, 32.83], [-5.7, -3.02, 31.26], [-4.64, -4.93, 29.66], [-5.7, -3.01, 28.06], [-4.65, -4.89, 26.53], [-6.95, 3.75, 24.5], [-7.68, -3.97, 35.93], [-8.74, -2.06, 34.49], [-7.69, -3.97, 32.83], [-8.74, -2.06, 31.26], [-7.69, -3.97, 29.65], [-8.75, -2.07, 28.06], [-7.68, -4.0, 26.45], [-5.82, -2.95, 24.75], [-4.86, 4.65, 35.93], [-1.71, -1.1, 34.49], [-4.87, 4.65, 32.83], [-1.71, -1.1, 31.26], [-4.86, 4.65, 29.65], [-1.71, -1.13, 28.06], [-4.85, 4.66, 26.36], [-8.66, -2.04, 24.82], [-2.75, 0.82, 35.93], [-3.81, 2.73, 34.49], [-2.76, 0.82, 32.83], [-3.81, 2.73, 31.26], [-2.76, 0.81, 29.66], [-3.82, 2.74, 28.05], [-2.76, 0.77, 26.53], [-6.66, -5.92, 24.85], [-5.8, 1.78, 35.93], [-6.86, 3.69, 34.49], [-5.81, 1.78, 32.83], [-6.86, 3.69, 31.26], [-5.8, 1.78, 29.65], [-6.85, 3.7, 28.05], [-5.77, 1.81, 26.49], [-3.82, 2.66, 24.78], [-3.7, -2.06, 35.93], [-4.75, -0.14, 34.49], [-3.7, -2.06, 32.83], [-4.75, -0.14, 31.26], [-3.7, -2.06, 29.65], [-4.75, -0.16, 28.06], [-3.67, -2.09, 26.38], [-1.57, -1.16, 24.51]], "relaxed_positions_A": [[-7.91, -2.79, 7.27], [-6.5, -1.96, 7.27], [-6.5, -3.5, 7.8], [-7.9, -1.26, 7.81], [-2.15, 3.76, 8.58], [-5.41, -2.39, 8.59], [-6.35, -0.84, 8.56], [-1.74, 1.48, 8.33], [-2.98, 5.3, 8.61], [-0.73, 0.56, 8.69], [-2.77, 2.39, 8.68], [-7.94, -1.08, 9.52], [-6.45, -3.66, 9.52], [-5.83, -6.65, 9.94], [-3.51, 1.91, 9.95], [-6.44, -1.91, 10.01], [-7.95, -2.82, 10.03], [-3.52, 0.2, 10.49], [-5.84, -4.94, 10.5], [-5.05, 0.01, 11.38], [-2.5, 1.41, 11.39], [-3.47, 2.93, 11.38], [-3.87, 5.32, 11.43], [-0.86, 1.5, 11.39], [-2.79, 4.38, 11.39], [-5.77, -1.41, 11.38], [-5.84, -4.93, 12.28], [-3.51, 0.19, 12.29], [-7.94, -2.82, 12.74], [-6.44, -1.91, 12.76], [-3.51, 1.92, 12.81], [-5.83, -6.65, 12.82], [-6.45, -3.64, 13.27], [-7.95, -1.1, 13.28], [-2.11, 3.83, 14.18], [-5.44, -2.41, 14.18], [-6.41, -0.89, 14.18], [-1.78, 1.49, 14.18], [-2.96, 5.34, 14.18], [-0.69, 0.56, 14.18], [-2.85, 2.44, 14.18], [-7.95, -1.1, 15.08], [-6.45, -3.64, 15.09], [-5.83, -6.65, 15.54], [-3.51, 1.92, 15.55], [-6.44, -1.91, 15.6], [-7.94, -2.82, 15.62], [-3.51, 0.19, 16.07], [-5.84, -4.93, 16.08], [-5.04, -0.0, 16.98], [-2.51, 1.42, 16.98], [-3.47, 2.94, 16.98], [-3.89, 5.32, 16.98], [-0.86, 1.51, 16.98], [-2.8, 4.39, 16.98], [-5.78, -1.4, 16.98], [-5.84, -4.93, 17.88], [-3.51, 0.19, 17.88], [-7.94, -2.82, 18.34], [-6.44, -1.91, 18.35], [-3.51, 1.92, 18.4], [-5.83, -6.65, 18.41], [-6.45, -3.64, 18.86], [-7.95, -1.1, 18.87], [-7.99, -3.81, 19.8], [-5.45, -2.42, 19.79], [-6.41, -0.91, 19.79], [-1.81, 1.5, 19.77], [-2.97, 5.34, 19.78], [-0.71, 0.57, 19.76], [-2.85, 2.46, 19.78], [-7.95, -1.13, 20.66], [-6.46, -3.62, 20.68], [-5.86, -6.62, 21.11], [-3.49, 1.96, 21.17], [-6.43, -1.94, 21.27], [-7.97, -2.81, 21.31], [-3.47, 0.22, 21.54], [-5.83, -4.9, 21.61], [-4.94, -0.08, 22.55], [-2.47, 1.46, 22.64], [-3.55, 3.02, 22.64], [-4.01, 5.44, 23.04], [-6.73, -6.08, 22.53], [-2.92, 4.48, 22.64], [-5.54, -1.51, 22.5], [-5.86, -4.84, 23.31], [-3.26, -0.23, 23.13], [-2.59, 0.56, 24.37], [-9.48, -0.55, 24.33], [-2.87, -2.79, 7.27], [-5.67, 5.7, 7.27], [-5.67, 4.17, 7.8], [-2.86, -1.26, 7.81], [-7.19, 3.76, 8.58], [-4.58, 5.27, 8.59], [-1.31, -0.84, 8.56], [-6.78, 1.48, 8.33], [-3.81, -2.36, 8.61], [-5.77, 0.56, 8.69], [-7.81, 2.39, 8.68], [-2.9, -1.08, 9.52], [-5.62, 4.01, 9.52], [-5.0, 1.02, 9.94], [-8.55, 1.91, 9.95], [-5.61, 5.76, 10.01], [-2.91, -2.82, 10.03], [-8.56, 0.2, 10.49], [-5.0, 2.72, 10.5], [-5.88, -7.66, 11.38], [-7.54, 1.41, 11.39], [-4.3, -4.74, 11.38], [-4.7, -2.35, 11.43], [-5.9, 1.5, 11.39], [-3.62, -3.28, 11.39], [-4.94, 6.26, 11.38], [-5.01, 2.73, 12.28], [-8.55, 0.19, 12.29], [-2.9, -2.82, 12.74], [-5.61, 5.76, 12.76], [-8.55, 1.92, 12.81], [-5.0, 1.02, 12.82], [-5.62, 4.02, 13.27], [-2.91, -1.1, 13.28], [-7.15, 3.83, 14.18], [-4.61, 5.25, 14.18], [-1.37, -0.89, 14.18], [-6.82, 1.49, 14.18], [-3.79, -2.33, 14.18], [-5.73, 0.56, 14.18], [-7.89, 2.44, 14.18], [-2.91, -1.1, 15.08], [-5.62, 4.02, 15.09], [-5.0, 1.02, 15.54], [-8.55, 1.92, 15.55], [-5.61, 5.76, 15.6], [-2.9, -2.82, 15.62], [-8.55, 0.19, 16.07], [-5.01, 2.73, 16.08], [-4.21, 7.66, 16.98], [-7.55, 1.42, 16.98], [-4.3, -4.73, 16.98], [-4.72, -2.35, 16.98], [-5.9, 1.51, 16.98], [-3.63, -3.28, 16.98], [-4.95, 6.27, 16.98], [-5.01, 2.73, 17.88], [-8.55, 0.19, 17.88], [-2.9, -2.82, 18.34], [-5.61, 5.76, 18.35], [-8.55, 1.92, 18.4], [-5.0, 1.02, 18.41], [-5.62, 4.02, 18.86], [-2.91, -1.1, 18.87], [-2.93, -3.83, 19.77], [-4.61, 5.26, 19.77], [-1.37, -0.9, 19.75], [-6.81, 1.48, 19.77], [-3.8, -2.34, 19.78], [-5.73, 0.54, 19.77], [-7.87, 2.44, 19.78], [-2.9, -1.13, 20.62], [-5.6, 4.03, 20.64], [-4.98, 0.98, 21.11], [-8.52, 1.93, 21.16], [-5.63, 5.77, 21.16], [-2.86, -2.84, 21.23], [-8.62, 0.18, 21.53], [-5.02, 2.74, 21.57], [-0.07, -0.01, 22.6], [-7.51, 1.29, 22.49], [-4.2, -4.69, 22.62], [-4.35, -2.19, 23.11], [-5.91, 1.47, 22.41], [-3.42, -3.32, 22.64], [-5.1, 6.3, 22.5], [-5.17, 2.74, 23.26], [-8.43, -0.06, 23.14], [-4.51, -5.24, 24.28], [-5.63, 1.32, 24.1], [-6.57, -1.44, 35.98], [-7.63, 0.47, 34.54], [-6.58, -1.44, 32.88], [-7.63, 0.47, 31.31], [-6.58, -1.45, 29.71], [-7.63, 0.47, 28.13], [-6.61, -1.44, 26.55], [-4.61, -0.56, 24.8], [-9.62, -0.48, 35.98], [-6.46, -6.23, 34.54], [-9.62, -0.49, 32.88], [-6.47, -6.24, 31.31], [-9.62, -0.48, 29.71], [-6.47, -6.23, 28.12], [-9.64, -0.5, 26.55], [-7.6, 0.54, 25.0], [-4.47, -5.28, 35.98], [-5.52, -3.36, 34.54], [-4.47, -5.28, 32.88], [-5.52, -3.36, 31.31], [-4.47, -5.27, 29.71], [-5.53, -3.35, 28.12], [-4.48, -5.26, 26.56], [-6.77, 3.44, 24.7], [-7.51, -4.32, 35.98], [-8.57, -2.4, 34.54], [-7.52, -4.32, 32.88], [-8.57, -2.4, 31.31], [-7.52, -4.32, 29.71], [-8.58, -2.42, 28.11], [-7.51, -4.33, 26.51], [-5.6, -3.27, 24.95], [-4.69, 4.31, 35.98], [-1.53, -1.44, 34.54], [-4.69, 4.31, 32.88], [-1.54, -1.44, 31.31], [-4.7, 4.3, 29.7], [-1.53, -1.46, 28.11], [-4.69, 4.33, 26.44], [-8.52, -2.5, 24.85], [-2.58, 0.47, 35.98], [-3.64, 2.39, 34.54], [-2.59, 0.47, 32.88], [-3.64, 2.39, 31.31], [-2.59, 0.47, 29.71], [-3.64, 2.4, 28.11], [-2.58, 0.46, 26.59], [-6.42, -6.28, 24.84], [-5.63, 1.43, 35.98], [-6.69, 3.35, 34.54], [-5.64, 1.43, 32.88], [-6.69, 3.35, 31.31], [-5.64, 1.43, 29.7], [-6.68, 3.36, 28.09], [-5.63, 1.46, 26.54], [-3.71, 2.36, 24.93], [-3.52, -2.4, 35.98], [-4.58, -0.48, 34.54], [-3.53, -2.4, 32.88], [-4.58, -0.49, 31.31], [-3.53, -2.4, 29.71], [-4.58, -0.49, 28.09], [-3.5, -2.41, 26.5], [-1.53, -1.41, 24.63]], "largest_force_eV_per_A": 0.067}, "notes_on_the_results": {"warnings": ["Alone, the slab of B₄C has states deep in its gap, as a face that isn't fully reconstructed does. Its bare levels, the dipole and the work may therefore be far from a real surface's, and so may the line-up where the crystals hardly bond.", "The joined cell has rearranged, moving an atom of B in B₄C by 1.7 Å, and another search could end elsewhere.", "The crystals have begun to react or mix, and the values include that. These atoms have lost at least half of their shortest bonds to their own crystal, and are bonded to the other: 2 B of B₄C (from B to W)."]}, "run_times": ["structure search with the learned potential PET-MAD and D3 (244 atoms): 1,240 s on 16 vCPUs (AMD EPYC).", "r²SCAN+rVV10 potentials and edges of a bulk crystal in our DFT code (15 atoms): 5 s on 16 vCPUs (AMD EPYC).", "HSE06 band edges of a bulk crystal in our DFT code (15 atoms): 6 s on 16 vCPUs (AMD EPYC).", "r²SCAN+rVV10 relaxation of a slab in our DFT code, 5 runs (64 to 244 atoms): 78 to 1,117 s each on 16 vCPUs (AMD EPYC).", "r²SCAN+rVV10 single point of a slab in our DFT code, 5 runs (64 to 244 atoms): 69 to 426 s each on 16 vCPUs (AMD EPYC, Intel Xeon)."]}